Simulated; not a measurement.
{"formula": "HgCdAt4", "space_group": "P-4m2", "property": "band gap", "method": {"name": "HSE06, without phonons or spin–orbit coupling, but for the values that name the coupling", "program": "dft", "known_error": "We have no test against measurement on compounds of Po or At, and in our tests on 56 of Tl, Pb or Bi, HSE06 without spin–orbit coupling missed the measured gap by 0.5 eV on average, and was usually too wide."}, "notes": ["The change that spin–orbit coupling makes to the gap is from HSE06 made self-consistent with it.", "The gap with the coupling is the one to compare with measurement.", "In our tests on 16 gaps under 4 eV, HSE06 with the coupling was 0.2 eV narrower than measured on average, and it can be 1 eV narrower in an ionic crystal.", "The remaining notes are on the crystal's structure and ground state.", "Nearly all the compounds of At from which the hull is built are copies of like elements' compounds, so a missing competing phase is likelier than usual.", "Spin–orbit coupling, left out unless a result names it, is strong in At. In our r²SCAN tests it raised four astatides' formation energies by 0.2 eV per At atom, lowered KAtF₄'s by as much, and narrowed the astatides' gaps by up to 0.9 eV.", "The ground state's two gaps alone don't show whether spin–orbit coupling has inverted the bands."], "caution": "Some of these results are doubtful; see the notes after them.", "structure": {"cell": {"a": 4.492, "c": 12.872}, "sites": [["Hg", "1a", 0, 0, 0], ["Cd", "1c", 0.5, 0.5, 0.5], ["At", "2g", 0, 0.5, 0.1433], ["At", "2g", 0, 0.5, 0.6418]], "relaxed_in": "r²SCAN+rVV10", "starting_structure": "a guess, made by putting other elements into another crystal's structure, with its cell estimated from like compounds, by learned potentials and a fit to DFT's volumes"}, "values": {"band_gap_eV": 1.48, "gap_type": "direct", "valence_top_at": "Γ", "conduction_bottom_at": "Γ", "least_direct_gap_eV": 1.48, "band_gap_with_spin_orbit_eV": 0.56, "least_direct_gap_with_spin_orbit_eV": 0.56}, "ground_state": {"method": "r²SCAN+rVV10", "program": "dft", "energy_above_hull_meV_per_atom": 13, "band_gap_eV": 1.03, "band_gap_with_spin_orbit_eV": 0.26, "magnetic_order": "none"}, "notes_on_the_results": {"notes": ["In so narrow a gap the coupling may have inverted the bands, which this calculation doesn't check."]}, "run_times": {"this_property": ["HSE06 single point with band energies, 2 runs (6 atoms, bands at 2 k-points): 37 s (36 k-points) and 66 s (72 k-points) on 16 vCPUs (Intel Xeon).", "HSE06+SOC single point (6 atoms, 36 k-points): 6.9 min on 16 vCPUs (Intel Xeon).", "HSE06+SOC single point with band energies (6 atoms, 36 k-points, bands at 3 k-points): 3.9 min on 32 vCPUs (Intel Xeon).", "Together these used 4.4 vCPU-hours."]}}